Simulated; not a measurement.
{"formula": "RaGa2Br8", "space_group": "C2/m", "property": "orbital make-up of the electronic states", "method": {"name": "r²SCAN+rVV10, with Löwdin's projections of the states", "program": "our DFT code", "known_error": "In our tests on 61 crystals, our DFT code and VASP agreed within 0.05 eV on a centre and 1 point on a share nine times in ten, but another choice of orbitals often changes a share by 10 to 60% of itself, and typically moves a centre by 0.1 eV, or by 0.3 for an early metal's d and 0.7 for a metal's p."}, "notes": ["Our DFT code projects the states on free atoms' orbitals, made orthogonal by Löwdin's method, and our own script averages over energy, so counts and shares are approximate.", "A shell's centre is the mean energy of the middle 80% of its filled states, over all its element's atoms, and its marks are the means around their 10% and 90% points. Its count includes its share of the bonds, so a formally empty shell has one too.", "Energies are from the valence-band top, and states are counted down to −17 eV. A shell may have gaps between its marks, so its centre is a mean and needn't be a level. Weight in a distant band can pull a mark far out, and the centre too.", "The shares of the highest filled and the lowest empty state are means over any states that are degenerate with them. Those within 0.3 eV can differ, since a flatter band nearby can outweigh that state.", "The rest of the states lies in shells that aren't named, such as most elements' outer s, or in no orbital, as between the atoms. Most metals' empty p shells aren't projected on, so their neighbours' counts and shares take in part of that weight.", "The empty d shell of Ra is projected on for the shares, and not for the counts.", "The d shell of Ra is wide enough to take in part of the neighbours' states, so its weight in the filled states can be too high.", "These states are calculated without spin–orbit coupling, which would split Br 4p.", "The remaining notes are on the crystal's structure and ground state.", "Nearly all the compounds of Ra from which the hull is built are copies of like elements' compounds, so a missing competing phase is likelier than usual.", "The gap of a halide in r²SCAN+rVV10 is typically 25 to 35% too narrow, by our tests."], "caution": "The crystal's structure or ground state is in some doubt; see the notes after the results.", "structure": {"cell": {"a": 13.42, "b": 7.266, "c": 8.239, "beta": 109.62}, "sites": [["Ra", "2a", 0, 0, 0], ["Ga", "4i", 0.2019, 0, 0.6895], ["Br", "4i", 0.1804, 0, 0.3953], ["Br", "4i", 0.3852, 0, 0.8267], ["Br", "8j", 0.122, 0.2538, 0.7684]], "relaxed_in": "r²SCAN+rVV10", "starting_structure": "a guess, made by putting other elements into another crystal's structure, with its cell estimated from like compounds, by learned potentials and a fit to DFT's volumes"}, "values": {"filled_shells": {"Ga 4s": {"electrons_per_atom": 0.9, "centre_eV": -7.07, "lower_mark_eV": -14.3, "upper_mark_eV": -5.2}, "Ga 4p": {"electrons_per_atom": 1.6, "centre_eV": null, "lower_mark_eV": null, "upper_mark_eV": -1.9}, "Br 4p": {"electrons_per_atom": 5.4, "centre_eV": -1.29, "lower_mark_eV": -3.4, "upper_mark_eV": -0.3}}, "shares_within_0.3_eV_of_the_valence_band_top_percent": {"Br 4p": 98, "Ra 6d": 1, "the rest": 1}, "shares_within_0.3_eV_of_the_conduction_band_bottom_percent": {"Ga 4s": 42, "Br 4p": 29, "Ra 6d": 10, "Ga 4p": 1, "the rest": 18}, "shares_of_the_highest_filled_state_percent": {"Br 4p": 99, "the rest": 1}, "shares_of_the_lowest_empty_state_percent": {"Ga 4s": 38, "Br 4p": 25, "Ra 6d": 6, "the rest": 30}}, "ground_state": {"method": "r²SCAN+rVV10", "program": "our DFT code", "energy_above_hull_meV_per_atom": 0, "magnetic_order": "none"}, "notes_on_the_results": {"notes": ["Part of Ga 4p lies far down, among the s bands, which pull its lower mark down to −14.0 eV, and can pull its centre too, which comes out at −6.04 eV, so neither is given as a value.", "The remaining notes are on the crystal's structure and ground state.", "The crystal's relaxation moved far from the starting structure."]}, "run_times": {"this_property": ["Our DFT code, r²SCAN+rVV10 single point with density of states, 2 runs (11 atoms, 4×4×4 k-mesh, 567-point k-mesh for the density of states): 50 to 57 s each on 16 vCPUs (Intel Xeon).", "Of these, the runs added for the analysis of the shells (methods run: r²SCAN+rVV10) used 13 vCPU-minutes.", "Of these, the runs added for the analysis of the band edges (methods run: r²SCAN+rVV10) used 15 vCPU-minutes.", "A calculation may also rest on runs that weren't added for it."]}}